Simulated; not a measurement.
{"formula": "SrY2Sn2", "space_group": "P4/mbm", "property": "Bader charges", "method": {"name": "r²SCAN, with Bader's analysis of the density", "program": "our DFT code", "known_error": "In our tests on over 100 crystals, our DFT code's and VASP's mean charges of an element differed by 0.01 e in the median, and by about 0.3 e at most, in perchlorates, where our DFT code's match a calculation with all the electrons."}, "notes": ["A Bader charge is not an oxidation state: in a salt it's usually smaller, and in an alloy it also counts how the atoms share the space.", "Our own script averages the atoms' charges, and gives any maximum of the density on a bond between two like atoms of a non-metal or metalloid to those atoms.", "Electrons between the atoms, as in an electride, count as an atom's unless the density has a maximum there.", "The values leave out spin–orbit coupling."], "caution": "The crystal's structure or ground state is in some doubt; see the notes after the results.", "structure": {"cell": {"a": 8.294, "c": 4.46}, "sites": [["Y", "4g", 0.1738, 0.6738, 0], ["Sr", "2b", 0, 0, 0.5], ["Sn", "4h", 0.3771, 0.8771, 0.5]], "relaxed_in": "r²SCAN", "starting_structure": "a guess, made by putting other elements into a structure that a learned potential had relaxed, and scaling its cell"}, "values": {"mean_charges_e": {"Sr": 1.16, "Y": 1.26, "Sn": -1.85}, "mean_basin_volumes_Å3": {"Y": 23.8, "Sr": 21.3, "Sn": 42.3}}, "ground_state": {"method": "r²SCAN", "program": "our DFT code", "energy_above_hull_meV_per_atom": 202, "magnetic_order": "antiferromagnetic"}, "notes_on_the_results": {"notes": ["The remaining notes are on the crystal's structure and ground state.", "Only some starts reach its moments, and DFT often gives such a metal moments that the real one lacks, so this one's may not be real.", "In its magnetic order, a distortion strains the crystal by up to 0.3%, which is averaged out in the structure that is given."]}, "run_times": {"this_property": ["Our DFT code, r²SCAN single point with Bader charges, 2 runs (10 atoms, 300 k-points, spin-polarised): 94 s to 2.4 min each on 16 vCPUs (AMD EPYC)."]}}